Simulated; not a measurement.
{"formula": "CaCdSi2O6", "space_group": "P-1", "property": "effective masses", "method": {"name": "r²SCAN without spin–orbit coupling or phonons, as the bare bands' conductivity masses, averaged over each edge's carriers at 300 K", "program": "The DFT code and BoltzTraP2 26.3.1", "known_error": "We have no test on bands as narrow as its holes', whose masses depend strongly on the functional, and whose real carriers often hop as small polarons, while in our tests the electrons' masses of 12 semiconductors were 8% off HSE06's."}, "notes": ["A carrier's mass is the harmonic mean over directions.", "The distance to the next band is the least at one k-point, among the states within 0.1 eV of the edge.", "Coordinates of k are in the reciprocal axes of the conventional cell.", "The remaining notes are on the crystal's structure and ground state.", "The gap in r²SCAN is typically 20 to 30% too narrow, by our tests."], "structure": {"cell": {"a": 7.306, "b": 7.881, "c": 7.858, "alpha": 79.7, "beta": 76.03, "gamma": 62.62}, "sites": [["Ca", "1a", 0, 0, 0], ["Ca", "2i", 0.0578, 0.2599, 0.2976], ["Cd", "1d", 0.5, 0, 0], ["Cd", "2i", 0.45, 0.7489, 0.6933], ["Si", "2i", 0.1811, 0.2371, 0.6836], ["Si", "2i", 0.2512, 0.7661, 0.3171], ["Si", "2i", 0.3011, 0.4569, 0.8971], ["O", "2i", 0.0647, 0.7161, 0.2955], ["O", "2i", 0.1719, 0.4145, 0.7742], ["O", "2i", 0.1824, 0.6859, 0.9036], ["O", "2i", 0.2267, 0.9605, 0.1936], ["O", "2i", 0.2328, 0.7784, 0.5213], ["O", "2i", 0.2736, 0.2409, 0.4777], ["O", "2i", 0.2907, 0.0404, 0.8022], ["O", "2i", 0.3257, 0.3141, 0.073], ["O", "2i", 0.4678, 0.5862, 0.2317]], "relaxed_in": "r²SCAN", "starting_structure": "a guess, made by putting other elements into another crystal's structure, and relaxing or resizing it with learned potentials"}, "values": {"electron_mass_mₑ": 0.49, "electron_masses_by_direction_mₑ": {"at 9° from [11−1]": 0.46, "at 16° from [101]": 0.48, "at 10° from [1−1−1]": 0.52}, "electron_density_of_states_mass_mₑ": 0.48, "effective_density_of_conduction_states_at_300_K_per_cm3": 8.3e+18, "conduction_bottom_at": "Γ", "distance_to_the_next_conduction_band_eV": 2.08, "hole_mass_mₑ": 4.6, "hole_masses_by_direction_mₑ": {"at 26° from a": 2.3, "at 17° from [1−11]": 7.7, "at 24° from the normal to the ac plane": 11}, "hole_density_of_states_mass_mₑ": 6.9, "effective_density_of_valence_states_at_300_K_per_cm3": 4.6e+20, "valence_top_at": "zone-boundary point k = (0.5, 0, 0)", "distance_to_the_next_valence_band_eV": 0.0}, "ground_state": {"method": "r²SCAN", "program": "dft", "energy_above_hull_meV_per_atom": 0, "magnetic_order": "none"}, "run_times": {"this_property": ["r²SCAN single point with band energies, 5 runs (30 atoms, 36 k-points): from 32 s (bands at 320 k-points) to 62 s (bands at 309 k-points) on 16 vCPUs (Intel Xeon), summing to 3.3 min.", "BoltzTraP2, band interpolation and Boltzmann transport (30 atoms, 8 bands, 587 irreducible k-points): 11 s on 4 vCPUs (Intel Xeon).", "Together these used 54 vCPU-minutes."]}}